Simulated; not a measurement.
{"formula": "Ga4AlSb5", "space_group": "R3m", "property": "infrared spectrum", "method": {"name": "r²SCAN+rVV10, from the harmonic vibrations at Γ and the Born charges, with the response to a field in r²SCAN", "program": "dft", "known_error": "In our tests of r²SCAN on 200 measured infrared and Raman lines of 41 crystals, half of the frequencies were within 1.6% and nine in ten within 7%, soft ones worst, but no intensity was compared with a measurement."}, "notes": ["By symmetry, the optical modes are 9A1 + 9E, seen in both Raman and infrared spectra.", "Only a few kinds of bond are examined in naming a mode's motion, so it may also stretch others.", "The lines are at their harmonic, transverse frequencies. Stability away from Γ wasn't calculated. Intensities are areas, averaged over directions and for a mole of the formula as it's written. A relative one has the largest as 100. Brackets give the direction of the field that is absorbed. Only the main shares of the kinetic energy are given.", "The values leave out spin–orbit coupling.", "The remaining notes are on the crystal's structure and ground state.", "Without spin–orbit coupling, a narrow gap in r²SCAN+rVV10 of a compound of Sb, Te, Hg or Tl can be too wide as well as too narrow.", "With spin–orbit coupling a gap in r²SCAN+rVV10 is usually too narrow, so it needn't be nearer the real one than the gap without."], "structure": {"cell": {"a": 4.325, "c": 52.961}, "sites": [["Ga", "3a", 0, 0, 0], ["Ga", "3a", 0, 0, 0.2004], ["Ga", "3a", 0, 0, 0.3998], ["Ga", "3a", 0, 0, 0.6002], ["Al", "3a", 0, 0, 0.8], ["Sb", "3a", 0, 0, 0.0499], ["Sb", "3a", 0, 0, 0.2503], ["Sb", "3a", 0, 0, 0.4498], ["Sb", "3a", 0, 0, 0.6501], ["Sb", "3a", 0, 0, 0.8504]], "relaxed_in": "r²SCAN+rVV10", "starting_structure": "a guess, made by putting other elements into another crystal's structure, and relaxing or resizing it with learned potentials"}, "values": {"infrared_active_lines": 18, "strongest_line_cm-1": 224, "its_intensity_km_per_mol": 462, "total_intensity_km_per_mol": 1204, "highest_polar_longitudinal_frequency_cm-1": 332, "lines": [{"frequency_cm-1": 34, "symmetry": "E (⊥ c)", "relative_intensity": 0, "raman_active": true, "kinetic_energy": "Sb 63%, Ga 37%"}, {"frequency_cm-1": 37, "symmetry": "E (⊥ c)", "relative_intensity": 0, "raman_active": true, "kinetic_energy": "Sb 68%, Ga 28%"}, {"frequency_cm-1": 44, "symmetry": "E (⊥ c)", "relative_intensity": 0, "raman_active": true, "kinetic_energy": "Sb 62%, Ga 38%"}, {"frequency_cm-1": 47, "symmetry": "E (⊥ c)", "relative_intensity": 0, "raman_active": true, "kinetic_energy": "Sb 74%, Ga 16%"}, {"frequency_cm-1": 82, "symmetry": "A1 (∥ c)", "relative_intensity": 0, "raman_active": true, "kinetic_energy": "Sb 67%, Ga 33%"}, {"frequency_cm-1": 87, "symmetry": "A1 (∥ c)", "relative_intensity": 0, "raman_active": true, "kinetic_energy": "Sb 73%, Ga 22%"}, {"frequency_cm-1": 143, "symmetry": "A1 (∥ c)", "relative_intensity": 0, "raman_active": true, "kinetic_energy": "Sb 82%, Ga 18%"}, {"frequency_cm-1": 148, "symmetry": "A1 (∥ c)", "relative_intensity": 0, "raman_active": true, "kinetic_energy": "Sb 90%"}, {"frequency_cm-1": 208, "symmetry": "A1 (∥ c)", "relative_intensity": 0, "raman_active": true, "kinetic_energy": "Ga 82%, Sb 18%", "motion": "stretches Ga–Sb"}, {"frequency_cm-1": 216, "symmetry": "A1 (∥ c)", "relative_intensity": 12, "raman_active": true, "kinetic_energy": "Ga 75%, Sb 24%", "motion": "stretches Ga–Sb"}, {"frequency_cm-1": 217, "symmetry": "E (⊥ c)", "relative_intensity": 6, "raman_active": true, "kinetic_energy": "Ga 62%, Sb 38%", "motion": "stretches Ga–Sb"}, {"frequency_cm-1": 218, "symmetry": "E (⊥ c)", "relative_intensity": 2, "raman_active": true, "kinetic_energy": "Ga 62%, Sb 38%", "motion": "stretches Ga–Sb"}, {"frequency_cm-1": 220, "symmetry": "E (⊥ c)", "relative_intensity": 0, "raman_active": true, "kinetic_energy": "Ga 63%, Sb 37%", "motion": "stretches Ga–Sb"}, {"frequency_cm-1": 224, "symmetry": "E (⊥ c)", "relative_intensity": 100, "raman_active": true, "kinetic_energy": "Ga 63%, Sb 37%", "motion": "stretches Ga–Sb"}, {"frequency_cm-1": 227, "symmetry": "A1 (∥ c)", "relative_intensity": 38, "raman_active": true, "kinetic_energy": "Ga 65%, Sb 35%", "motion": "stretches Ga–Sb"}, {"frequency_cm-1": 228, "symmetry": "A1 (∥ c)", "relative_intensity": 4, "raman_active": true, "kinetic_energy": "Ga 66%, Sb 34%", "motion": "stretches Ga–Sb"}, {"frequency_cm-1": 319, "symmetry": "E (⊥ c)", "relative_intensity": 61, "raman_active": true, "kinetic_energy": "Al 82%, Sb 18%", "motion": "stretches Al–Sb"}, {"frequency_cm-1": 329, "symmetry": "A1 (∥ c)", "relative_intensity": 37, "raman_active": true, "kinetic_energy": "Al 89%", "motion": "stretches Al–Sb"}]}, "ground_state": {"method": "r²SCAN+rVV10", "program": "dft", "energy_above_hull_meV_per_atom": 1, "magnetic_order": "none"}, "notes_on_the_results": {"notes": ["The Born charges, as means over directions and each element's atoms, are 1.72 for Ga, 1.77 for Al and −1.73 for Sb."]}, "run_times": {"this_property": ["r²SCAN+rVV10 finite-difference Γ-point phonons with their ground state (10 atoms, 169 k-points): 2.5 min on 16 vCPUs (Intel Xeon).", "r²SCAN DFPT permittivity and Born charges with their ground state (10 atoms, 169 k-points, further k-points of its own for the field's response): 2.5 min on 16 vCPUs (AMD EPYC).", "Together these used 80 vCPU-minutes."]}}